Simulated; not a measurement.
{"material": "R3m InSe(0001) on P4/nmm LaOF(101)", "family": "junctions of semiconductors and insulators", "design": {"substrate": "LaOF", "film": "InSe R3m", "fit": 1}, "method": "One abrupt interface between two stoichiometric slabs in vacuum, at 0 K, with the film strained to the substrate. Indices are on the axes of each space group's standard setting. Each crystal was relaxed beforehand in r²SCAN+rVV10 in VASP. The learned potential PET-MAD ranked its faces and endings, and with D3 chose the arrangement, and but for magnetic metals and some other magnets set the film's thinning and inner displacements and each slab's far face, which DFT holds as they are. r²SCAN+rVV10 in our DFT code (PAW, 480 eV, dipole correction) relaxed up to 6 Å on each side of the interface, and the same atoms of each slab alone, for up to three pairs of endings. The values are those of the pair with the highest work of separation less the cost of its two cuts, which is the potential's less what the bare slabs gain in DFT. Band edges are those of the unstrained bulk crystals in HSE06, plus any spin–orbit shift from r²SCAN in VASP, lined up by the atoms' potentials in each slab's middle, and followed to the interface along any field there.", "check_against_measurements": {"summary": "The valence offsets were compared with published measurements on 103 pairs, whatever face was measured, and the conduction offsets on 40, many of them derived from measured gaps. They were 0.91 and 0.93 eV off (root mean square). Half of the valence offsets were within 0.38 eV, but 19 missed by over 1 eV, and the worst by 3.9 eV. Sorted afterwards, those with a face that is said to be made neutral by a partly filled plane, or with a warning of a field, did no better than predicting no change, and those with a gap of over 6 eV were about 1.2 eV off. The work and the dipole are unchecked. About a fifth of the library was added after this comparison: most of its magnets, ordered alloys and semimetals, every crystal of over 24 atoms, and those with Pr, Nd or a noble gas.", "properties": {"valence offset": {"bar": "missed, with a mean error in a change of 0.92 eV, against a bar of 0.35 and 1.76 for predicting no change", "least_change_taken_as_resolved": "0.95 eV"}, "conduction offset": {"bar": "missed, with a mean error in a change of 0.70 eV, against a bar of 0.35 and 1.42 for predicting no change", "least_change_taken_as_resolved": "0.95 eV"}}}, "known_limit": "Our DFT code often warns that a k-mesh, which is shifted off Γ, lacks the crystal's symmetry. For 107 bulk crystals with that warning, the HSE06 gaps were within 0.1 eV of VASP's. Its effect on the slabs is untested.", "warnings": ["Nothing tests how far the two crystals would react in time, or whether this interface could be grown. Other faces, endings or oxygen contents can give very different values."], "substrate": {"formula": "LaOF", "space_group": "P4/nmm", "lattice_lengths_A": [4.059, 4.059, 5.797], "face": "(101)", "cells_in_the_ending": 1, "outer_planes_before_relaxing": "OF, La₂ at 0.8 Å, OF at 1.7 Å", "on_the_relaxed_bare_face": "each element's outermost atom lies at a depth of 0.0 Å for O, 0.0 Å for F and 0.7 Å for La", "hse06_gap_eV": 6.39, "r2scan_rvv10_gap_without_spin_orbit_coupling_eV": 5.02, "spin_orbit_coupling_included": true, "bare_ionisation_energy_eV": 6.68, "bare_electron_affinity_eV": 0.29}, "film": {"formula": "InSe", "space_group": "R3m", "lattice_lengths_A": [4.022, 4.022, 25.297], "face": "(0001)", "cells_in_the_ending": 1, "outer_planes_before_relaxing": "Se, In at 1.3 Å", "on_the_relaxed_bare_face": "each element's outermost atom lies at a depth of 0.0 Å for Se and 1.2 Å for In", "note": "The lattice lengths are the unstrained crystal's, and the bare levels the strained film's.", "hse06_gap_eV": 1.12, "r2scan_rvv10_gap_without_spin_orbit_coupling_eV": 0.8, "spin_orbit_coupling_included": true, "bare_ionisation_energy_eV": 5.69, "bare_electron_affinity_eV": 4.57}, "fit": "2 cells of InSe(0001) on 1 of LaOF(101), with [1-210] along [010], in 28.7 Å² and 60 atoms; the film is strained by +1.6% and +0.9% in the plane and −0.7% along its normal", "values": {"valence_offset_eV": 0.87, "conduction_offset_eV": -4.4, "work_of_separation_J_per_m2": 0.38, "shortest_distance_across_A": 3.36, "interface_dipole_eV": -0.12, "alignment": "straddling (type I), with the lower conduction edge in InSe and the higher valence edge in InSe"}, "standard_errors": {}, "definitions": {"valence_offset_eV": "The film's valence edge less the substrate's.", "conduction_offset_eV": "The film's conduction edge less the substrate's.", "work_of_separation_J_per_m2": "The energy to part the interface into two relaxed slabs, with the film still strained.", "shortest_distance_across_A": "The shortest distance between an atom of the substrate and one of the film.", "interface_dipole_eV": "How far joining raises the film's levels against the substrate's, from where a common vacuum level puts them."}, "search": ["the learned potential PET-MAD, with D3's dispersion, relaxed 32 placings, and has a work of separation of 0.48 J/m² for this one", "LaOF ends, before relaxing and in one cell of its face, in OF, La₂ at 0.8 Å, OF at 1.7 Å", "InSe ends, before relaxing and in one cell of its face, in Se, In at 1.3 Å"], "other_endings": [], "bonding": "shortest distance across 3.36 Å (Se–La, the film's atom first); contacts within 1.17 times their covalent radii and 0.7 Å of both atoms' shortest: Se–La 7.0 per nm² at 3.36–3.51 Å", "structure": {"cell_A": [[4.059, 0.0, 0.0], [0.0, 7.077, 0.0], [0.0, 0.0, 56.0]], "symbols": "O F La La O F O F La La O F O F La La O F O F La La O F O F La La O F O F La La O F Se In In Se Se In In Se Se In In Se Se In In Se Se In In Se Se In In Se", "substrate_atoms": 36, "positions_from_the_learned_potential_A": [[2.03, 1.32, 6.58], [0.0, 4.91, 6.59], [0.0, 0.35, 7.26], [2.03, 3.52, 7.46], [0.0, 2.5, 8.22], [2.03, 6.05, 8.25], [2.03, 3.67, 9.83], [0.0, 0.15, 9.82], [4.06, 2.65, 10.57], [2.03, 5.86, 10.79], [0.0, 4.84, 11.52], [2.03, 1.3, 11.52], [2.03, 6.01, 13.18], [0.0, 2.47, 13.18], [0.0, 4.98, 13.9], [2.03, 1.12, 14.12], [0.0, 0.09, 14.84], [2.03, 3.63, 14.84], [2.03, 1.26, 16.5], [0.0, 4.8, 16.5], [0.0, 0.23, 17.22], [2.03, 3.45, 17.45], [0.0, 2.42, 18.16], [2.03, 5.96, 18.16], [2.03, 3.58, 19.83], [0.0, 0.05, 19.83], [4.05, 2.57, 20.58], [2.03, 5.78, 20.8], [4.06, 4.76, 21.51], [2.03, 1.21, 21.51], [2.03, 5.93, 23.13], [4.06, 2.38, 23.09], [4.06, 4.91, 23.91], [2.03, 1.02, 24.09], [4.06, 0.04, 24.73], [2.03, 3.52, 24.69], [2.07, 3.6, 49.42], [0.04, 2.41, 48.18], [0.03, 2.41, 45.39], [0.03, 0.05, 44.14], [0.03, 2.42, 41.05], [2.06, 1.23, 39.81], [2.06, 1.23, 37.02], [0.03, 2.41, 35.77], [2.06, 1.24, 32.68], [0.03, 0.05, 31.45], [2.06, 3.61, 28.66], [2.07, 1.25, 27.43], [0.04, 0.06, 49.42], [2.07, 5.95, 48.18], [2.06, 5.95, 45.39], [2.06, 3.59, 44.14], [2.06, 5.95, 41.05], [0.03, 4.77, 39.81], [0.03, 4.77, 37.02], [2.06, 5.95, 35.77], [0.03, 4.77, 32.68], [2.06, 3.59, 31.46], [0.04, 0.05, 28.64], [0.03, 4.77, 27.4]], "relaxed_positions_A": [[2.03, 1.32, 6.58], [0.0, 4.91, 6.59], [0.0, 0.35, 7.26], [2.03, 3.52, 7.46], [0.0, 2.5, 8.22], [2.03, 6.05, 8.25], [2.03, 3.67, 9.83], [0.0, 0.15, 9.82], [4.06, 2.65, 10.57], [2.03, 5.86, 10.79], [0.0, 4.84, 11.52], [2.03, 1.3, 11.52], [2.03, 6.01, 13.18], [0.0, 2.47, 13.18], [0.0, 4.98, 13.9], [2.03, 1.12, 14.12], [0.0, 0.09, 14.84], [2.03, 3.63, 14.84], [2.03, 1.26, 16.5], [0.0, 4.8, 16.5], [0.0, 0.23, 17.22], [2.03, 3.45, 17.45], [0.0, 2.42, 18.16], [2.03, 5.96, 18.16], [2.03, 3.58, 19.83], [0.0, 0.05, 19.83], [4.06, 2.56, 20.56], [2.03, 5.78, 20.77], [4.06, 4.76, 21.51], [2.03, 1.21, 21.52], [2.03, 5.92, 23.14], [4.06, 2.37, 23.11], [4.06, 4.9, 23.88], [2.03, 1.01, 24.07], [4.06, 0.04, 24.77], [2.03, 3.5, 24.76], [2.06, 3.59, 49.39], [0.03, 2.41, 48.14], [0.03, 2.4, 45.35], [0.03, 0.05, 44.11], [0.03, 2.41, 41.01], [2.06, 1.22, 39.77], [2.06, 1.22, 36.98], [0.03, 2.41, 35.74], [2.06, 1.23, 32.64], [0.03, 0.04, 31.4], [2.05, 3.59, 28.63], [2.05, 1.23, 27.42], [0.03, 0.05, 49.39], [2.06, 5.94, 48.14], [2.06, 5.94, 45.35], [2.06, 3.59, 44.11], [2.06, 5.95, 41.01], [0.03, 4.76, 39.77], [0.03, 4.76, 36.98], [2.06, 5.94, 35.74], [0.03, 4.77, 32.64], [2.06, 3.58, 31.42], [0.02, 0.03, 28.61], [0.02, 4.75, 27.39]], "largest_force_eV_per_A": 0.022}, "run_times": ["structure search with the learned potential PET-MAD and D3 (60 atoms): 97 s on 16 vCPUs (AMD EPYC).", "r²SCAN+rVV10 potentials and edges of a bulk crystal in our DFT code, 2 runs (4 to 6 atoms): 4 to 8 s each on 16 vCPUs (AMD EPYC, Intel Xeon).", "HSE06 band edges of a bulk crystal in our DFT code, 2 runs (4 to 6 atoms): 8 to 13 s each on 16 vCPUs (AMD EPYC).", "r²SCAN+rVV10 relaxation of a slab in our DFT code, 3 runs (24 to 60 atoms): 22 to 209 s each on 16 vCPUs (Intel Xeon).", "r²SCAN+rVV10 single point of a slab in our DFT code, 3 runs (24 to 60 atoms): 29 to 151 s each on 16 vCPUs (AMD EPYC, Intel Xeon)."]}